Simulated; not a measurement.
{"material": "amorphous Ge₂₄As₅S₃₅.₅Te₃₅.₅", "family": "chalcogenide glasses", "design": {"Ge": 24, "As": 5, "Sb": 0, "Si": 0, "Ga": 0, "chalcogens": {"Te": 50, "S": 50}}, "nominal_atomic_percent": {"Ge": 24, "As": 5, "S": 35.5, "Te": 35.5}, "method": "One small cell of this glass, which a learned potential quenched from the melt. r²SCAN-D3 in the DFT code relaxed the atoms without spin, in a cell whose volume the potential had set, and HSE06 was run on the result. A gap lies between a cell's highest filled and lowest empty levels at Γ. The gap without tail states leaves about four orbitals per hundred atoms out of each band. The formation energy is from the elements' crystals, with no correction. The quench is many orders of magnitude faster than any real melt's, and the glass has no hydrogen or pores, so a deposited film may be denser or lighter. This composition may crystallise or unmix when it is really melted. In tests r²SCAN-D3 lowered the potential's resting cells by 20 to 75 meV/atom, so the potential's structures are approximate.", "check_against_measurements": "None of these values has been checked against measurements.", "atoms_in_the_cell": {"As": 4, "Ge": 19, "S": 28, "Te": 28}, "shows_crystalline_order": false, "formation_energy_ev_per_atom": -0.107, "r2scan_gap_ev": 0.56, "r2scan_gap_without_tail_states_ev": 1.336, "hse06_gap_ev": 0.941, "hse06_gap_without_tail_states_ev": 1.758, "relaxation": {"converged": true, "steps": 29, "energy_change_ev": -3.714, "largest_force_left_ev_per_angstrom": 0.057}, "structure_from_the_learned_potential": {"cubic_cell_side_angstrom": 13.59, "positions_angstrom": {"As": [[11.358, 11.907, 12.888], [8.167, 10.159, 10.074], [5.898, 12.324, 0.857], [11.233, 5.884, 12.114]], "Ge": [[1.742, 1.429, 9.272], [7.853, 4.755, 4.228], [9.951, 8.736, 0.003], [5.433, 11.903, 11.279], [11.013, 5.049, 5.853], [2.579, 10.304, 4.703], [1.73, 2.988, 0.359], [13.499, 5.219, 1.132], [2.148, 7.279, 3.24], [1.724, 4.745, 9.557], [7.48, 8.636, 2.512], [3.425, 0.622, 13.356], [5.548, 6.154, 2.539], [10.785, 12.966, 4.162], [9.083, 13.03, 2.322], [0.695, 3.279, 6.281], [8.792, 12.044, 6.832], [1.94, 13.425, 6.267], [8.405, 1.505, 5.007]], "S": [[0.129, 7.157, 2.248], [10.03, 4.709, 3.83], [13.09, 4.697, 5.035], [3.894, 2.596, 0.744], [11.307, 5.088, 0.637], [6.109, 7.666, 0.989], [9.694, 8.346, 2.212], [1.235, 1.003, 12.997], [10.508, 3.961, 7.59], [2.837, 2.935, 10.493], [3.122, 9.265, 2.772], [10.253, 11.151, 5.381], [3.394, 5.533, 2.596], [7.49, 12.292, 10.445], [8.066, 1.438, 2.8], [7.389, 3.313, 5.863], [0.509, 3.33, 2.181], [5.654, 10.569, 13.048], [3.264, 0.937, 7.687], [3.683, 12.564, 1.244], [7.255, 13.44, 5.993], [1.256, 4.934, 12.929], [10.61, 1.284, 5.37], [0.796, 1.379, 5.069], [6.736, 4.266, 2.32], [4.606, 0.388, 11.467], [9.353, 10.882, 13.249], [3.387, 12.386, 4.882]], "Te": [[0.815, 12.787, 10.235], [13.09, 2.74, 8.55], [10.224, 13.225, 8.647], [8.78, 6.92, 12.176], [6.681, 4.409, 9.435], [6.016, 4.23, 12.086], [0.397, 11.78, 7.613], [4.23, 10.561, 9.413], [3.642, 6.68, 10.99], [5.544, 6.902, 8.966], [13.567, 10.156, 4.876], [13.32, 12.603, 3.213], [9.631, 2.911, 10.647], [6.735, 11.09, 3.146], [10.78, 10.57, 9.451], [1.54, 7.042, 5.888], [11.666, 7.752, 8.779], [10.823, 0.61, 0.474], [8.156, 2.596, 12.946], [10.815, 7.649, 6.21], [12.89, 10.719, 1.099], [3.584, 8.8, 6.584], [12.312, 8.305, 12.557], [12.059, 1.993, 11.628], [6.755, 7.17, 4.735], [7.37, 9.979, 7.576], [2.915, 4.524, 6.968], [2.294, 9.16, 10.787]]}}, "structure_relaxed_by_dft": {"cubic_cell_side_angstrom": 13.59, "positions_angstrom": {"As": [[11.419, 11.514, 12.886], [8.003, 10.303, 10.059], [6.164, 12.221, 0.786], [11.263, 5.514, 12.062]], "Ge": [[1.71, 1.688, 9.274], [8.015, 4.835, 4.02], [10.161, 8.508, 13.472], [5.324, 11.846, 11.383], [10.967, 4.994, 5.845], [2.421, 10.191, 5.055], [1.852, 3.016, 0.513], [13.554, 5.207, 1.136], [2.124, 7.269, 3.347], [1.822, 5.067, 9.439], [7.819, 8.647, 2.475], [3.666, 0.696, 0.161], [5.643, 6.425, 2.679], [10.649, 13.0, 4.076], [9.15, 13.118, 2.13], [0.731, 3.269, 6.271], [8.628, 12.268, 6.786], [1.891, 13.436, 6.474], [8.195, 1.508, 4.798]], "S": [[0.233, 7.208, 2.146], [10.157, 4.655, 3.727], [13.116, 4.744, 5.04], [4.043, 2.807, 0.809], [11.391, 4.907, 0.653], [6.125, 7.969, 1.138], [9.902, 8.055, 2.123], [1.449, 0.89, 13.504], [10.324, 3.797, 7.451], [2.819, 3.183, 10.453], [3.076, 9.264, 3.069], [9.965, 11.216, 5.279], [3.557, 5.632, 2.791], [7.37, 12.384, 10.681], [7.844, 1.312, 2.602], [7.205, 3.406, 5.514], [0.693, 3.484, 2.351], [5.364, 10.505, 13.16], [3.276, 0.938, 7.821], [4.21, 12.848, 1.757], [7.014, 13.555, 5.865], [1.214, 4.804, 12.909], [10.372, 1.307, 5.256], [1.044, 1.403, 5.039], [6.892, 4.659, 2.105], [4.771, 0.417, 11.848], [9.336, 10.558, 13.209], [3.214, 12.27, 5.061]], "Te": [[0.891, 13.057, 10.472], [13.013, 2.643, 8.398], [10.039, 13.478, 8.612], [8.897, 6.634, 12.212], [6.507, 4.126, 8.973], [6.043, 4.224, 11.664], [0.352, 11.837, 7.898], [3.856, 10.698, 9.581], [3.935, 6.623, 10.238], [7.146, 6.747, 8.533], [13.501, 9.78, 5.298], [13.034, 12.97, 3.109], [9.977, 3.364, 10.894], [7.205, 11.166, 3.03], [10.494, 10.936, 9.456], [1.354, 7.086, 6.003], [9.837, 7.243, 8.93], [10.478, 0.318, 13.515], [7.969, 2.357, 12.435], [10.473, 7.554, 6.208], [12.792, 10.761, 1.447], [3.539, 8.599, 6.821], [12.53, 8.463, 12.597], [12.105, 1.225, 11.142], [7.132, 7.299, 4.764], [7.074, 10.34, 7.565], [2.951, 4.613, 6.822], [2.496, 8.848, 11.069]]}}, "run_times": ["a learned potential's quench at 0.5 K/ps in LAMMPS, 4 melts to a run, 4 runs (400 atoms): 5,001 to 7,252 s each on 4 vCPUs (AMD EPYC, Intel Xeon).", "a learned potential's quench of 6 small cells in LAMMPS (79 atoms): 186 s on 4 vCPUs (Intel Xeon).", "r²SCAN-D3 relaxation, 6 runs (79 atoms): 126 to 918 s each on 16 vCPUs (AMD EPYC, Intel Xeon).", "r²SCAN-D3 single point, 6 runs (79 atoms): 11 to 25 s each on 16 vCPUs (AMD EPYC, Intel Xeon).", "HSE06 single point, 6 runs (79 atoms): 24 to 86 s each on 16 vCPUs (AMD EPYC, Intel Xeon)."]}